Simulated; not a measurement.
{"material": "Im-3m Mo(110) on P-31m SrSb₂O₆(10-11)", "family": "metals on semiconductors and insulators", "design": {"substrate": "SrSb2O6", "film": "Mo", "fit": 1}, "method": "One abrupt interface between two stoichiometric slabs in vacuum, at 0 K, with the film strained to the substrate. Indices are on the axes of each space group's standard setting. Each crystal was relaxed beforehand in r²SCAN+rVV10 in VASP. The learned potential PET-MAD ranked its faces and endings, and with D3 chose the arrangement, and but for magnetic metals and some other magnets set the film's thinning and inner displacements and each slab's far face, which DFT holds as they are. r²SCAN+rVV10 in our DFT code (PAW, 480 eV, dipole correction) relaxed up to 6 Å on each side of the interface, and the same atoms of each slab alone, for up to three pairs of endings. The values are those of the pair with the highest work of separation less the cost of its two cuts, which is the potential's less what the bare slabs gain in DFT. Band edges are those of the unstrained bulk crystals in HSE06, plus any spin–orbit shift from r²SCAN in VASP, lined up by the atoms' potentials in each slab's middle, and followed to the interface along any field there.", "check_against_measurements": {"summary": "The barriers were compared with published measurements on 249 pairs, whatever face was measured and with a pair's two barriers related by its measured gap, and were 0.45 eV off for electrons and 0.53 for holes (root mean square), with the largest misses on wide gaps. Their differences between two substrates under one metal beat predicting none, though for electrons only narrowly without the gaps of over 5 eV, but those between two metals on one substrate didn't: they were 0.44 eV off against 0.38, though 70% of those measured at 0.2 eV or more had the right sign. The works were compared with those of 62 pairs, mostly from liquid drops on ceramics or glass and then raised by 28% (the median by which the solid metals' calculated surface energies exceed their liquids' measured surface tensions), and were 0.76 J/m² too high on average, most of all on nitrides, SiC and diamond, and their differences were worse than predicting none (1.04 against 0.54 J/m²). The dipole is unchecked. Where two metals' barriers were calculated to differ by 0.65 eV or more, the measured difference was typically a third of that, so a ranking of metals is the calculation's, and may not hold in real contacts. The 25 electron barriers that were calculated at 0.6 eV or less, with 1.5 eV or more for holes, were 0.5 eV too low on average. About a fifth of the library was added after this comparison: most of its magnets, ordered alloys and semimetals, every crystal of over 24 atoms, and those with Pr, Nd or a noble gas. Eleven electron barriers with those metals, seven of them Cr's, were then 0.77 eV off, or 0.43 without Cr on BN, which was 2.2 eV too low. Three more were stopped unfinished.", "properties": {"electron barrier": {"bar": "missed, with an error in a change of substrate of 0.63 eV, against a bar of 0.40 and 1.31 for predicting no change", "least_change_taken_as_resolved": "0.65 eV"}, "hole barrier": {"bar": "missed, with an error in a change of substrate of 0.80 eV, against a bar of 0.40 and 1.71 for predicting no change", "least_change_taken_as_resolved": "0.8 eV"}}, "failed": {"a barrier's change between two metals on one substrate": "an error of 0.44 eV, against a bar of 0.40 and 0.38 for predicting no change", "work of separation": "an error in a change of 1.04 J/m², against a bar of 0.45 and 0.54 for predicting no change"}}, "warnings": ["Nothing tests how far the two crystals would react in time, or whether this interface could be grown. Other faces, endings or oxygen contents can give very different values."], "caution": "Some of these results are doubtful; see the notes after them.", "substrate": {"formula": "SrSb2O6", "space_group": "P-31m", "lattice_lengths_A": [5.286, 5.286, 5.347], "face": "(10-11)", "cells_in_the_ending": 1, "outer_planes_before_relaxing": "O₂, SbO at 0.7 Å, SrO at 1.3 Å, Sb at 1.7 Å", "on_the_relaxed_bare_face": "each element's outermost atom lies at a depth of 0.0 Å for O, 0.7 Å for Sb and 1.0 Å for Sr", "hse06_gap_eV": 4.86, "r2scan_rvv10_gap_without_spin_orbit_coupling_eV": 3.7, "spin_orbit_coupling_included": true, "bare_ionisation_energy_eV": 8.78, "bare_electron_affinity_eV": 3.93}, "film": {"formula": "Mo", "space_group": "Im-3m", "lattice_lengths_A": [3.149, 3.149, 3.149], "face": "(110)", "cells_in_the_ending": 1, "outer_planes_before_relaxing": "Mo, Mo at 2.2 Å", "note": "The lattice lengths are the unstrained crystal's, and the bare levels the strained film's.", "bare_work_function_eV": 4.75}, "fit": "11 cells of Mo(110) on 2 of SrSb₂O₆(10-11), with [1-13] along [1-210], in 74.4 Å² and 174 atoms; the film is strained by +1.2% and −4.7% in the plane and +1.3% along its normal", "values": {"electron_barrier_eV": 0.48, "hole_barrier_eV": 4.37, "work_of_separation_J_per_m2": 2.56, "shortest_distance_across_A": 2.04, "interface_dipole_eV": 0.34}, "standard_errors": {}, "definitions": {"electron_barrier_eV": "The substrate's conduction edge less the Fermi level.", "hole_barrier_eV": "The Fermi level less the substrate's valence edge.", "work_of_separation_J_per_m2": "The energy to part the interface into two relaxed slabs, with the film still strained.", "shortest_distance_across_A": "The shortest distance between an atom of the substrate and one of the film.", "interface_dipole_eV": "How far joining raises the film's levels against the substrate's, from where a common vacuum level puts them."}, "search": ["the learned potential PET-MAD, with D3's dispersion, relaxed 32 placings, and has a work of separation of 2.58 J/m² for this one", "SrSb₂O₆ ends, before relaxing and in one cell of its face, in O₂, SbO at 0.7 Å, SrO at 1.3 Å, Sb at 1.7 Å"], "other_endings": [], "bonding": "shortest distance across 2.04 Å (Mo–O, the film's atom first); contacts within 1.17 times their covalent radii and 0.7 Å of both atoms' shortest: Mo–O 12.1 per nm² at 2.04–2.24 Å, Mo–Sb 2.7 per nm² at 2.68–2.69 Å", "structure": {"cell_A": [[5.286, 0.0, 0.0], [0.0, 14.079, 0.0], [0.0, 0.0, 46.08]], "symbols": "O O Sb O Sr O Sb O O O O Sb O Sr O Sb O O O O Sb O Sr O Sb O O O O Sb O Sr O Sb O O O O Sb O Sr O Sb O O O O Sb O Sr O Sb O O O O Sb O Sr O Sb O O O O Sb O Sr O Sb O O O O Sb O Sr O Sb O O O O Sb O Sr O Sb O O O O Sb O Sr O Sb O O O O Sb O Sr O Sb O O Mo Mo Mo Mo Mo Mo Mo Mo Mo Mo Mo Mo Mo Mo Mo Mo Mo Mo Mo Mo Mo Mo Mo Mo Mo Mo Mo Mo Mo Mo Mo Mo Mo Mo Mo Mo Mo Mo Mo Mo Mo Mo Mo Mo Mo Mo Mo Mo Mo Mo Mo Mo Mo Mo Mo Mo Mo Mo Mo Mo Mo Mo Mo Mo Mo Mo", "substrate_atoms": 108, "positions_from_the_learned_potential_A": [[3.73, 3.11, 6.6], [4.78, 0.35, 6.64], [5.24, 2.03, 7.29], [0.98, 3.77, 7.33], [0.15, 6.21, 7.65], [1.72, 1.43, 8.02], [2.66, 3.19, 8.25], [3.3, 5.04, 8.69], [4.27, 2.21, 8.98], [0.99, 6.16, 10.01], [1.96, 3.38, 10.12], [2.64, 5.19, 10.57], [3.63, 6.9, 10.89], [0.02, 2.18, 11.22], [4.29, 4.48, 11.46], [0.0, 6.19, 11.75], [3.29, 0.98, 12.19], [1.65, 5.22, 12.32], [1.0, 2.1, 13.5], [4.64, 6.34, 13.63], [2.64, 1.13, 14.07], [3.64, 2.84, 14.35], [2.64, 5.15, 14.65], [4.29, 0.42, 14.94], [0.0, 2.12, 15.23], [0.65, 3.96, 15.67], [1.65, 1.15, 15.8], [3.64, 5.08, 16.98], [4.64, 2.28, 17.11], [5.29, 4.11, 17.54], [1.0, 5.81, 17.83], [2.64, 1.09, 18.12], [1.65, 3.4, 18.42], [2.64, 5.1, 18.7], [3.29, 6.93, 19.14], [4.29, 4.13, 19.27], [3.64, 1.02, 20.45], [1.99, 5.25, 20.58], [5.29, 0.05, 21.02], [0.96, 1.76, 21.33], [0.03, 4.1, 21.6], [4.28, 6.39, 21.94], [2.64, 1.07, 22.14], [3.23, 2.95, 22.54], [4.26, 0.07, 22.74], [1.11, 4.19, 24.17], [2.04, 1.23, 24.03], [2.74, 3.06, 24.46], [3.72, 4.74, 24.79], [0.11, 14.06, 24.85], [4.47, 2.29, 25.08], [0.01, 3.94, 25.84], [0.75, 6.75, 27.03], [1.86, 2.76, 26.24], [1.09, 10.15, 6.6], [2.14, 7.38, 6.64], [2.6, 9.07, 7.29], [3.63, 10.81, 7.33], [2.79, 13.25, 7.65], [4.36, 8.47, 8.02], [0.02, 10.23, 8.25], [0.66, 12.08, 8.69], [1.63, 9.25, 8.98], [3.63, 13.19, 10.01], [4.6, 10.42, 10.12], [0.0, 12.23, 10.57], [0.99, 13.94, 10.89], [2.66, 9.22, 11.22], [1.65, 11.52, 11.46], [2.64, 13.23, 11.75], [0.65, 8.02, 12.19], [4.29, 12.25, 12.32], [3.64, 9.14, 13.5], [1.99, 13.38, 13.63], [5.29, 8.17, 14.07], [1.0, 9.87, 14.35], [-0.0, 12.19, 14.65], [1.65, 7.46, 14.94], [2.64, 9.16, 15.23], [3.29, 11.0, 15.67], [4.29, 8.19, 15.8], [1.0, 12.12, 16.98], [1.99, 9.31, 17.11], [2.64, 11.15, 17.54], [3.64, 12.85, 17.83], [-0.0, 8.12, 18.12], [4.29, 10.44, 18.42], [0.0, 12.14, 18.7], [0.65, 13.97, 19.14], [1.65, 11.17, 19.27], [1.0, 8.06, 20.45], [4.64, 12.29, 20.58], [2.64, 7.09, 21.02], [3.62, 8.8, 21.39], [2.66, 11.12, 21.61], [1.63, 13.43, 21.95], [0.0, 8.09, 22.2], [0.69, 9.9, 22.68], [1.64, 7.09, 22.75], [3.83, 11.07, 24.18], [4.73, 8.19, 24.16], [0.17, 10.0, 24.6], [1.1, 11.76, 24.83], [2.58, 6.96, 24.98], [1.93, 9.36, 25.33], [2.71, 11.16, 25.85], [4.46, 0.24, 27.13], [4.83, 9.95, 26.53], [2.3, 9.97, 39.48], [0.86, 10.61, 37.3], [2.3, 9.97, 35.05], [0.84, 10.6, 32.81], [2.3, 9.97, 30.57], [0.72, 10.65, 28.26], [2.78, 7.41, 39.48], [1.34, 8.05, 37.3], [2.78, 7.41, 35.05], [1.35, 8.04, 32.8], [2.79, 7.41, 30.55], [1.49, 8.09, 28.4], [5.19, 8.69, 39.48], [3.74, 9.33, 37.3], [5.18, 8.69, 35.05], [3.75, 9.33, 32.8], [5.18, 8.69, 30.5], [3.77, 9.22, 28.28], [3.26, 4.85, 39.48], [1.82, 5.49, 37.3], [3.26, 4.85, 35.05], [1.83, 5.49, 32.82], [3.26, 4.85, 30.58], [1.85, 5.5, 28.32], [0.38, 6.13, 39.48], [4.22, 6.77, 37.3], [0.38, 6.13, 35.05], [4.24, 6.77, 32.81], [0.39, 6.14, 30.52], [4.32, 6.74, 28.27], [3.74, 2.29, 39.48], [2.3, 2.93, 37.3], [3.74, 2.29, 35.05], [2.31, 2.92, 32.82], [3.74, 2.28, 30.55], [2.27, 2.96, 28.23], [0.86, 3.57, 39.48], [4.7, 4.21, 37.3], [0.86, 3.57, 35.05], [4.71, 4.21, 32.8], [0.91, 3.59, 30.55], [4.64, 4.15, 28.44], [4.22, 13.81, 39.48], [2.78, 0.37, 37.3], [4.22, 13.81, 35.05], [2.78, 0.37, 32.82], [4.21, 13.79, 30.53], [2.76, 0.28, 28.34], [1.34, 1.01, 39.48], [5.19, 1.65, 37.3], [1.34, 1.01, 35.05], [5.19, 1.65, 32.79], [1.35, 1.02, 30.54], [5.19, 1.67, 28.43], [4.71, 11.25, 39.48], [3.26, 11.89, 37.3], [4.7, 11.25, 35.05], [3.25, 11.89, 32.81], [4.71, 11.23, 30.53], [3.05, 11.83, 28.42], [1.82, 12.53, 39.48], [0.38, 13.16, 37.3], [1.82, 12.53, 35.05], [0.37, 13.16, 32.81], [1.8, 12.51, 30.6], [0.35, 13.15, 28.36]], "relaxed_positions_A": [[3.73, 3.11, 6.6], [4.78, 0.35, 6.64], [5.24, 2.03, 7.29], [0.98, 3.77, 7.33], [0.15, 6.21, 7.65], [1.72, 1.43, 8.02], [2.66, 3.19, 8.25], [3.3, 5.04, 8.69], [4.27, 2.21, 8.98], [0.99, 6.16, 10.01], [1.96, 3.38, 10.12], [2.64, 5.19, 10.57], [3.63, 6.9, 10.89], [0.02, 2.18, 11.22], [4.29, 4.48, 11.46], [0.0, 6.19, 11.75], [3.29, 0.98, 12.19], [1.65, 5.22, 12.32], [1.0, 2.1, 13.5], [4.64, 6.34, 13.63], [2.64, 1.13, 14.07], [3.64, 2.84, 14.35], [2.64, 5.15, 14.65], [4.29, 0.42, 14.94], [0.0, 2.12, 15.23], [0.65, 3.96, 15.67], [1.65, 1.15, 15.8], [3.64, 5.08, 16.98], [4.64, 2.28, 17.11], [5.29, 4.11, 17.54], [1.0, 5.81, 17.83], [2.64, 1.09, 18.12], [1.65, 3.4, 18.42], [2.64, 5.1, 18.7], [3.29, 6.93, 19.14], [4.29, 4.13, 19.27], [3.64, 1.02, 20.45], [1.99, 5.25, 20.58], [5.29, 0.05, 21.02], [0.96, 1.76, 21.3], [0.03, 4.1, 21.69], [4.29, 6.39, 21.91], [2.63, 1.07, 22.14], [3.21, 2.94, 22.52], [4.25, 0.05, 22.72], [1.08, 4.15, 24.13], [2.02, 1.22, 24.01], [2.72, 3.05, 24.45], [3.7, 4.74, 24.75], [0.09, 14.05, 24.87], [4.45, 2.28, 25.04], [-0.01, 3.91, 25.83], [0.8, 6.76, 27.01], [1.84, 2.77, 26.2], [1.09, 10.15, 6.6], [2.14, 7.38, 6.64], [2.6, 9.07, 7.29], [3.63, 10.81, 7.33], [2.79, 13.25, 7.65], [4.36, 8.47, 8.02], [0.02, 10.23, 8.25], [0.66, 12.08, 8.69], [1.63, 9.25, 8.98], [3.63, 13.19, 10.01], [4.6, 10.42, 10.12], [0.0, 12.23, 10.57], [0.99, 13.94, 10.89], [2.66, 9.22, 11.22], [1.65, 11.52, 11.46], [2.64, 13.23, 11.75], [0.65, 8.02, 12.19], [4.29, 12.25, 12.32], [3.64, 9.14, 13.5], [1.99, 13.38, 13.63], [5.29, 8.17, 14.07], [1.0, 9.87, 14.35], [0.0, 12.19, 14.65], [1.65, 7.46, 14.94], [2.64, 9.16, 15.23], [3.29, 11.0, 15.67], [4.29, 8.19, 15.8], [1.0, 12.12, 16.98], [1.99, 9.31, 17.11], [2.64, 11.15, 17.54], [3.64, 12.85, 17.83], [0.0, 8.12, 18.12], [4.29, 10.44, 18.42], [0.0, 12.14, 18.7], [0.65, 13.97, 19.14], [1.65, 11.17, 19.27], [1.0, 8.06, 20.45], [4.64, 12.29, 20.58], [2.64, 7.09, 21.02], [3.63, 8.8, 21.36], [2.69, 11.12, 21.71], [1.63, 13.43, 21.92], [0.01, 8.09, 22.2], [0.68, 9.9, 22.64], [1.64, 7.08, 22.74], [3.85, 11.05, 24.15], [4.75, 8.19, 24.13], [0.19, 10.01, 24.59], [1.13, 11.77, 24.79], [2.6, 6.97, 25.01], [1.95, 9.38, 25.25], [2.74, 11.18, 25.85], [4.48, 0.27, 27.14], [4.83, 9.95, 26.48], [2.32, 9.98, 39.54], [0.88, 10.62, 37.36], [2.32, 9.98, 35.11], [0.87, 10.62, 32.84], [2.32, 9.99, 30.58], [0.72, 10.65, 28.27], [2.8, 7.42, 39.54], [1.36, 8.06, 37.36], [2.8, 7.42, 35.11], [1.36, 8.06, 32.83], [2.8, 7.42, 30.56], [1.48, 8.1, 28.4], [5.2, 8.7, 39.54], [3.76, 9.34, 37.36], [5.2, 8.7, 35.11], [3.76, 9.34, 32.83], [5.19, 8.71, 30.54], [3.78, 9.24, 28.3], [3.28, 4.86, 39.54], [1.84, 5.5, 37.36], [3.28, 4.86, 35.11], [1.85, 5.51, 32.85], [3.28, 4.86, 30.59], [1.86, 5.51, 28.36], [0.4, 6.14, 39.54], [4.24, 6.78, 37.36], [0.39, 6.14, 35.11], [4.25, 6.79, 32.85], [0.41, 6.16, 30.56], [4.36, 6.75, 28.29], [3.76, 2.3, 39.54], [2.32, 2.94, 37.36], [3.76, 2.3, 35.11], [2.32, 2.95, 32.85], [3.75, 2.3, 30.57], [2.27, 2.97, 28.25], [0.88, 3.58, 39.54], [4.72, 4.22, 37.36], [0.88, 3.58, 35.11], [4.72, 4.23, 32.83], [0.91, 3.6, 30.59], [4.68, 4.16, 28.44], [4.24, 13.82, 39.54], [2.8, 0.38, 37.36], [4.24, 13.82, 35.11], [2.79, 0.39, 32.85], [4.22, 13.81, 30.57], [2.79, 0.34, 28.35], [1.36, 1.02, 39.54], [5.2, 1.66, 37.36], [1.36, 1.02, 35.11], [5.2, 1.67, 32.83], [1.35, 1.03, 30.57], [5.22, 1.68, 28.43], [4.72, 11.26, 39.54], [3.28, 11.9, 37.36], [4.72, 11.26, 35.11], [3.27, 11.91, 32.84], [4.71, 11.24, 30.56], [3.09, 11.85, 28.42], [1.84, 12.54, 39.54], [0.4, 13.18, 37.36], [1.84, 12.54, 35.11], [0.39, 13.18, 32.84], [1.82, 12.53, 30.6], [0.35, 13.16, 28.38]], "largest_force_eV_per_A": 0.02}, "notes_on_the_results": {"known_limit": "Against measurements of liquid metals on crystals with a gap, this method's works of separation did worse than predicting no change. They are those of ideal, clean faces, and can be many times the measured ones, above all on diamond, SiC and nitrides. ", "warnings": ["The joined cell has rearranged, moving an atom of O in SrSb₂O₆ by 2.1 Å, and another search could end elsewhere.", "The crystals have begun to react or mix, and the values include that. These atoms have lost at least half of their shortest bonds to their own crystal, and are bonded to the other: 2 O of SrSb₂O₆ (from Sb to Mo)."]}, "run_times": ["structure search with the learned potential PET-MAD and D3 (174 atoms): 504 s on 16 vCPUs (AMD EPYC).", "r²SCAN+rVV10 potentials and edges of a bulk crystal in our DFT code (9 atoms): 5 s on 16 vCPUs (AMD EPYC).", "HSE06 band edges of a bulk crystal in our DFT code (9 atoms): 9 s on 16 vCPUs (AMD EPYC).", "r²SCAN+rVV10 relaxation of a slab in our DFT code, 3 runs (66 to 174 atoms): 86 to 1,146 s each on 16 vCPUs (AMD EPYC).", "r²SCAN+rVV10 single point of a slab in our DFT code, 3 runs (66 to 174 atoms): 73 to 401 s each on 16 vCPUs (AMD EPYC, Intel Xeon)."]}